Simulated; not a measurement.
{"material": "P6₃/mmc Sr(0001) on R-3 NiTiO₃(0001)", "family": "metals on semiconductors and insulators", "design": {"substrate": "NiTiO3", "film": "Sr", "fit": 1}, "method": "Our DFT code. r²SCAN+rVV10 with PAW at 480 eV and a dipole correction, on two stoichiometric slabs that meet at one interface, in vacuum. A metal's slab is about 12 Å thick, and another's about 18 to 22 Å, or less in the densest crystals. The learned potential PET-MAD, with D3, thins the strained film, relaxes each slab's far face, and searches the placings of a few stored endings. It moves a magnetic metal, and some other magnets, only as a whole, and those thin as a usual metal does. For up to three pairs of endings, DFT then relaxes up to 6 Å on each side of the interface, with the rest of the film rigid, and the same atoms of each slab alone. The values are those of the pair with the highest work of separation less the cost of its two cuts, which is the potential's less what the bare slabs gain in DFT. Band edges are the unstrained bulk crystals' in HSE06, plus spin–orbit shifts from r²SCAN in VASP where an element is as heavy as Cu (in a magnet, only with Se, Br, Te or I). They are lined up by the atoms' potentials in each slab's middle, and followed to the interface along any field there. Where a metal's carriers enter r²SCAN's own bands, they are read just behind the relaxed atoms. The crystals were relaxed once beforehand in VASP's r²SCAN+rVV10, and PET-MAD ranked their faces.", "check_against_measurements": {"summary": "The barriers were compared with published measurements on 249 pairs, whatever face was measured and with a pair's two barriers related by its measured gap, and were 0.45 eV off for electrons and 0.53 for holes (root mean square), with the largest misses on wide gaps. Their differences between two substrates under one metal beat predicting none, though for electrons only narrowly without the gaps of over 5 eV, but those between two metals on one substrate didn't: they were 0.44 eV off against 0.38, though 70% of those measured at 0.2 eV or more had the right sign. The works were compared with those of 62 pairs, mostly from liquid drops on ceramics or glass and then raised by 28% (the median by which the solid metals' calculated surface energies exceed their liquids' measured surface tensions), and were 0.76 J/m² too high on average, most of all on nitrides, SiC and diamond, and their differences were worse than predicting none (1.04 against 0.54 J/m²). The dipole is unchecked. Where two metals' barriers were calculated to differ by 0.65 eV or more, the measured difference was typically a third of that, so a ranking of metals is the calculation's, and may not hold in real contacts. The 25 electron barriers that were calculated at 0.6 eV or less, with 1.5 eV or more for holes, were 0.5 eV too low on average. About a fifth of the library was added after this comparison: most of its magnets, ordered alloys and semimetals, every crystal of over 24 atoms, and those with Pr, Nd or a noble gas. Eleven electron barriers with those metals, seven of them Cr's, were then 0.77 eV off, or 0.43 without Cr on BN, which was 2.2 eV too low. Three more were stopped unfinished.", "properties": {"electron barrier": {"bar": "missed, with an error in a change of substrate of 0.63 eV, against a bar of 0.40 and 1.31 for predicting no change", "least_change_taken_as_resolved": "0.65 eV"}, "hole barrier": {"bar": "missed, with an error in a change of substrate of 0.80 eV, against a bar of 0.40 and 1.71 for predicting no change", "least_change_taken_as_resolved": "0.8 eV"}}, "failed": {"a barrier's change between two metals on one substrate": "an error of 0.44 eV, against a bar of 0.40 and 0.38 for predicting no change", "work of separation": "an error in a change of 1.04 J/m², against a bar of 0.45 and 0.54 for predicting no change"}}, "known_limit": "Against measurements of liquid metals on crystals with a gap, this method's works of separation did worse than predicting no change. They are those of ideal, clean faces, and can be many times the measured ones, above all on diamond, SiC and nitrides. Our DFT code often warns that a k-mesh, which is shifted off Γ, lacks the crystal's symmetry. For 107 bulk crystals with that warning, the HSE06 gaps were within 0.1 eV of VASP's. Its effect on the slabs is untested.", "no_result": "The electrons did not reach self-consistency.", "run_times": ["structure search with the learned potential PET-MAD and D3 (136 atoms): 350 s on 16 vCPUs (AMD EPYC).", "r²SCAN+rVV10 potentials and edges of a bulk crystal in our DFT code (20 atoms): 50 s on 16 vCPUs (Intel Xeon).", "HSE06 band edges of a bulk crystal in our DFT code (20 atoms): 26 s on 60 vCPUs (Intel Xeon).", "a step, with no result: 6,449 s on 16 vCPUs (AMD EPYC).", "r²SCAN+rVV10 relaxation of a slab in our DFT code (120 atoms): 230 s on 16 vCPUs (AMD EPYC).", "r²SCAN+rVV10 relaxation of a slab in our DFT code (16 atoms): 32 s on 16 vCPUs (AMD EPYC).", "r²SCAN+rVV10 single point of a slab in our DFT code (120 atoms): 241 s on 16 vCPUs (AMD EPYC).", "r²SCAN+rVV10 single point of a slab in our DFT code (16 atoms): 52 s on 16 vCPUs (Intel Xeon)."]}